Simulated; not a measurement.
{"material": "P-1 Nb₂Se₉(001) on I-42d MgGeAs₂(001)", "family": "junctions of semiconductors and insulators", "design": {"substrate": "MgGeAs2", "film": "Nb2Se9", "fit": 1}, "method": "One abrupt interface between two stoichiometric slabs in vacuum, at 0 K, with the film strained to the substrate. Indices are on the axes of each space group's standard setting. Each crystal was relaxed beforehand in r²SCAN+rVV10 in VASP. The learned potential PET-MAD ranked its faces and endings, and with D3 chose the arrangement, and but for magnetic metals and some other magnets set the film's thinning and inner displacements and each slab's far face, which DFT holds as they are. r²SCAN+rVV10 in our DFT code (PAW, 480 eV, dipole correction) relaxed up to 6 Å on each side of the interface, and the same atoms of each slab alone, for up to three pairs of endings. The values are those of the pair with the highest work of separation less the cost of its two cuts, which is the potential's less what the bare slabs gain in DFT. Band edges are those of the unstrained bulk crystals in HSE06, plus any spin–orbit shift from r²SCAN in VASP, lined up by the atoms' potentials in each slab's middle, and followed to the interface along any field there.", "check_against_measurements": {"summary": "The valence offsets were compared with published measurements on 103 pairs, whatever face was measured, and the conduction offsets on 40, many of them derived from measured gaps. They were 0.91 and 0.93 eV off (root mean square). Half of the valence offsets were within 0.38 eV, but 19 missed by over 1 eV, and the worst by 3.9 eV. Sorted afterwards, those with a face that is said to be made neutral by a partly filled plane, or with a warning of a field, did no better than predicting no change, and those with a gap of over 6 eV were about 1.2 eV off. The work and the dipole are unchecked. About a fifth of the library was added after this comparison: most of its magnets, ordered alloys and semimetals, every crystal of over 24 atoms, and those with Pr, Nd or a noble gas.", "properties": {"valence offset": {"bar": "missed, with a mean error in a change of 0.92 eV, against a bar of 0.35 and 1.76 for predicting no change", "least_change_taken_as_resolved": "0.95 eV"}, "conduction offset": {"bar": "missed, with a mean error in a change of 0.70 eV, against a bar of 0.35 and 1.42 for predicting no change", "least_change_taken_as_resolved": "0.95 eV"}}}, "known_limit": "Our DFT code often warns that a k-mesh, which is shifted off Γ, lacks the crystal's symmetry. For 107 bulk crystals with that warning, the HSE06 gaps were within 0.1 eV of VASP's. Its effect on the slabs is untested.", "warnings": ["Nothing tests how far the two crystals would react in time, or whether this interface could be grown. Other faces, endings or oxygen contents can give very different values."], "caution": "Some of these results are doubtful; see the notes after them.", "substrate": {"formula": "MgGeAs2", "space_group": "I-42d", "lattice_lengths_A": [5.944, 5.944, 11.071], "face": "(001)", "cells_in_the_ending": 1, "outer_planes_before_relaxing": "As, MgGe at 1.4 Å, As₂ at 2.8 Å (the cut goes through a plane of As₂, and leaves it partly filled, with As)", "on_the_relaxed_bare_face": "each element's outermost atom lies at a depth of 0.0 Å for As, 0.7 Å for Mg and 1.6 Å for Ge", "hse06_gap_eV": 1.51, "r2scan_rvv10_gap_without_spin_orbit_coupling_eV": 1.25, "spin_orbit_coupling_included": true, "bare_ionisation_energy_eV": 5.26, "bare_electron_affinity_eV": 3.74}, "film": {"formula": "Nb2Se9", "space_group": "P-1", "lattice_lengths_A": [8.204, 8.385, 8.469], "face": "(001)", "cells_in_the_ending": 1, "outer_planes_before_relaxing": "Se₂, NbSe₂ at 2.3 Å (the cut goes through a plane of Se₄, and leaves it partly filled, with Se₂)", "on_the_relaxed_bare_face": "each element's outermost atom lies at a depth of 0.0 Å for Se and 2.0 Å for Nb", "note": "The lattice lengths are the unstrained crystal's, and the bare levels the strained film's.", "hse06_gap_eV": 1.49, "r2scan_rvv10_gap_without_spin_orbit_coupling_eV": 0.92, "spin_orbit_coupling_included": true, "bare_ionisation_energy_eV": 5.98, "bare_electron_affinity_eV": 4.49}, "fit": "1 cell of Nb₂Se₉(001) on 2 of MgGeAs₂(001), with [100] along [110], in 70.7 Å² and 130 atoms; the film is strained by +3.7% and −0.9% in the plane and −1.0% along its normal", "values": {"valence_offset_eV": 0.01, "conduction_offset_eV": -0.01, "work_of_separation_J_per_m2": 1.14, "shortest_distance_across_A": 2.36, "interface_dipole_eV": 0.73, "alignment": "between types I and II, as the two valence edges are nearly level"}, "standard_errors": {}, "definitions": {"valence_offset_eV": "The film's valence edge less the substrate's.", "conduction_offset_eV": "The film's conduction edge less the substrate's.", "work_of_separation_J_per_m2": "The energy to part the interface into two relaxed slabs, with the film still strained.", "shortest_distance_across_A": "The shortest distance between an atom of the substrate and one of the film.", "interface_dipole_eV": "How far joining raises the film's levels against the substrate's, from where a common vacuum level puts them."}, "search": ["the learned potential PET-MAD, with D3's dispersion, relaxed 64 placings, and has a work of separation of 1.07 J/m² for this one", "MgGeAs₂ ends, before relaxing and in one cell of its face, in As, MgGe at 1.4 Å, As₂ at 2.8 Å (the cut goes through a plane of As₂, and leaves it partly filled, with As)", "Nb₂Se₉ ends, before relaxing and in one cell of its face, in Se₂, NbSe₂ at 2.3 Å (the cut goes through a plane of Se₄, and leaves it partly filled, with Se₂)"], "other_endings": [], "bonding": "shortest distance across 2.36 Å (Se–Ge, the film's atom first); contacts within 1.17 times their covalent radii and 0.7 Å of both atoms' shortest: Se–Ge 1.4 per nm² at 2.36 Å, Se–As 2.8 per nm² at 2.38–2.43 Å, Se–Mg 5.7 per nm² at 2.60–2.84 Å, Nb–As 1.4 per nm² at 2.66 Å", "structure": {"cell_A": [[5.944, 5.944, 0.0], [-5.944, 5.944, 0.0], [0.0, 0.0, 64.0]], "symbols": "As Mg Ge As As Mg Ge As As Mg Ge As As Mg Ge As As Mg Ge As As Mg Ge As As Mg Ge As As Mg Ge As As Mg Ge As As Mg Ge As As Mg Ge As As Mg Ge As As Mg Ge As As Mg Ge As As Mg Ge As As Mg Ge As Se Se Se Se Nb Se Se Se Nb Se Se Se Se Nb Se Se Se Se Se Nb Se Se Se Se Nb Se Se Se Se Se Nb Se Se Se Se Nb Se Se Se Se Se Nb Se Se Se Se Nb Se Se Se Se Se Nb Se Se Se Se Nb Se Se Se Nb Se Se Se Se", "substrate_atoms": 64, "positions_from_the_learned_potential_A": [[3.68, 4.07, 7.52], [-0.21, 3.31, 8.86], [-2.63, 5.51, 9.23], [1.44, 4.6, 10.41], [-1.4, 7.3, 10.3], [-2.97, 8.87, 11.74], [0.0, 0.03, 11.81], [1.34, 1.49, 13.17], [-1.34, 10.4, 13.17], [-2.97, 5.94, 14.55], [0.0, 2.97, 14.55], [-1.49, 7.58, 15.94], [1.49, 4.31, 15.94], [0.0, 0.0, 17.32], [2.97, 2.97, 17.32], [4.31, 4.46, 18.7], [-4.31, 7.43, 18.7], [0.0, 2.97, 20.09], [-2.97, 5.94, 20.09], [1.49, 4.61, 21.47], [-1.49, 7.28, 21.47], [2.97, 2.97, 22.86], [0.0, 0.0, 22.86], [1.36, 1.49, 24.28], [-1.36, 10.41, 24.23], [-2.99, 5.88, 25.66], [0.02, 3.01, 25.65], [-1.32, 7.46, 26.88], [1.36, 4.41, 27.18], [5.66, 5.68, 28.84], [-2.95, 8.78, 28.06], [-3.98, 7.02, 29.36], [-2.26, 4.07, 7.52], [-0.21, 9.25, 8.86], [3.32, 5.51, 9.23], [-4.51, 4.6, 10.41], [4.55, 7.3, 10.3], [2.98, 8.87, 11.74], [0.0, 5.97, 11.81], [1.34, 7.43, 13.17], [-1.34, 4.46, 13.17], [2.97, 5.94, 14.55], [0.0, 8.92, 14.55], [-1.49, 1.63, 15.94], [1.49, 10.26, 15.94], [0.0, 5.94, 17.32], [-2.97, 2.97, 17.32], [-1.63, 4.46, 18.7], [1.63, 7.43, 18.7], [0.0, 8.92, 20.09], [2.97, 5.94, 20.09], [-4.46, 4.61, 21.47], [4.46, 7.28, 21.47], [-2.97, 2.97, 22.86], [0.0, 5.94, 22.86], [1.4, 7.4, 24.21], [-1.35, 4.43, 24.24], [2.94, 5.9, 25.69], [0.03, 8.9, 25.5], [-1.39, 1.55, 27.08], [1.33, 10.27, 27.06], [0.1, 6.43, 28.9], [2.74, 8.65, 28.1], [2.12, 7.99, 30.26], [3.46, 7.86, 56.45], [3.27, 5.55, 56.48], [1.66, 2.94, 54.38], [-5.33, 5.78, 54.51], [4.34, 6.64, 54.43], [-0.6, 3.2, 53.77], [3.04, 4.81, 53.15], [-2.77, 6.33, 52.16], [0.76, 1.52, 52.25], [4.06, 6.8, 51.89], [1.57, 3.68, 50.97], [-4.45, 5.23, 51.02], [-1.02, 8.49, 50.31], [-3.47, 7.4, 49.87], [0.03, 2.35, 49.8], [-1.04, 10.19, 48.68], [-1.95, 5.67, 48.43], [2.1, 8.34, 48.46], [1.49, 6.11, 48.32], [-0.4, 7.84, 47.7], [-2.96, 8.72, 47.57], [-4.03, 6.32, 47.5], [-0.4, 2.92, 46.21], [4.46, 6.45, 46.14], [1.9, 7.34, 46.03], [0.01, 9.06, 45.4], [-0.6, 6.82, 45.27], [-2.49, 3.56, 45.29], [2.54, 4.99, 45.04], [-4.38, 6.8, 43.93], [-0.89, 1.84, 43.87], [2.56, 6.73, 43.43], [0.04, 4.08, 42.8], [-0.01, 11.57, 42.67], [-2.52, 8.91, 42.05], [0.93, 1.91, 41.6], [-1.53, 2.9, 41.53], [3.44, 4.71, 40.43], [-3.42, 6.14, 40.18], [0.64, 8.81, 40.21], [0.02, 6.58, 40.07], [-1.86, 8.31, 39.45], [1.52, 3.24, 39.32], [0.44, 0.84, 39.25], [-1.87, 3.39, 37.96], [2.99, 6.91, 37.89], [0.43, 7.81, 37.78], [-1.46, 9.52, 37.15], [-2.07, 7.29, 37.02], [-3.96, 4.03, 37.04], [1.08, 5.46, 36.79], [-0.08, 1.13, 35.71], [3.51, 8.22, 35.6], [1.03, 7.2, 35.18], [-1.35, 4.42, 34.49], [4.25, 5.98, 34.4], [1.81, 3.16, 33.99], [-0.63, 2.16, 33.33], [-3.01, 3.37, 33.27], [2.06, 4.94, 32.45], [-4.84, 6.35, 32.38], [2.29, 2.52, 31.52], [-0.09, 3.38, 30.96], [4.43, 7.19, 30.89], [3.96, 3.99, 29.9], [-2.03, 6.36, 30.57]], "relaxed_positions_A": [[3.68, 4.07, 7.52], [-0.21, 3.31, 8.86], [-2.63, 5.51, 9.23], [1.44, 4.6, 10.41], [-1.4, 7.3, 10.3], [-2.97, 8.87, 11.74], [0.0, 0.03, 11.81], [1.34, 1.49, 13.17], [-1.34, 10.4, 13.17], [-2.97, 5.94, 14.55], [0.0, 2.97, 14.55], [-1.49, 7.58, 15.94], [1.49, 4.31, 15.94], [0.0, 0.0, 17.32], [2.97, 2.97, 17.32], [4.31, 4.46, 18.7], [-4.31, 7.43, 18.7], [0.0, 2.97, 20.09], [-2.97, 5.94, 20.09], [1.49, 4.61, 21.47], [-1.49, 7.28, 21.47], [2.97, 2.97, 22.86], [0.0, 0.0, 22.86], [1.36, 1.47, 24.28], [-1.34, 10.37, 24.25], [-3.0, 5.84, 25.69], [0.0, 2.99, 25.64], [-1.24, 7.31, 26.95], [1.4, 4.34, 27.13], [5.55, 5.81, 28.99], [-2.95, 8.65, 27.99], [-4.04, 7.06, 29.47], [-2.26, 4.07, 7.52], [-0.21, 9.25, 8.86], [3.32, 5.51, 9.23], [-4.51, 4.6, 10.41], [4.55, 7.3, 10.3], [2.98, 8.87, 11.74], [0.0, 5.97, 11.81], [1.34, 7.43, 13.17], [-1.34, 4.46, 13.17], [2.97, 5.94, 14.55], [0.0, 8.92, 14.55], [-1.49, 1.63, 15.94], [1.49, 10.26, 15.94], [0.0, 5.94, 17.32], [-2.97, 2.97, 17.32], [-1.63, 4.46, 18.7], [1.63, 7.43, 18.7], [0.0, 8.92, 20.09], [2.97, 5.94, 20.09], [-4.46, 4.61, 21.47], [4.46, 7.28, 21.47], [-2.97, 2.97, 22.86], [0.0, 5.94, 22.86], [1.41, 7.39, 24.21], [-1.36, 4.42, 24.23], [2.95, 5.89, 25.68], [0.03, 8.84, 25.57], [-1.42, 1.56, 27.09], [1.27, 10.29, 27.12], [0.1, 6.04, 29.16], [2.73, 8.67, 28.14], [2.03, 7.94, 30.23], [3.44, 8.11, 56.34], [3.25, 5.8, 56.37], [1.63, 3.19, 54.27], [-5.36, 6.03, 54.4], [4.31, 6.89, 54.32], [-0.63, 3.45, 53.67], [3.01, 5.06, 53.05], [-2.8, 6.58, 52.05], [0.74, 1.76, 52.14], [4.03, 7.05, 51.78], [1.55, 3.93, 50.86], [-4.48, 5.48, 50.91], [-1.04, 8.74, 50.2], [-3.5, 7.65, 49.76], [0.01, 2.6, 49.69], [-1.07, 10.44, 48.58], [-1.98, 5.92, 48.32], [2.08, 8.59, 48.35], [1.46, 6.36, 48.21], [-0.42, 8.09, 47.59], [-2.98, 8.97, 47.46], [-4.06, 6.57, 47.39], [-0.43, 3.17, 46.11], [4.43, 6.7, 46.03], [1.87, 7.59, 45.92], [-0.02, 9.31, 45.29], [-0.63, 7.07, 45.16], [-2.52, 3.81, 45.18], [2.52, 5.24, 44.93], [-4.41, 7.05, 43.82], [-0.92, 2.09, 43.76], [2.53, 6.98, 43.32], [0.02, 4.33, 42.69], [-0.04, 11.82, 42.56], [-2.55, 9.16, 41.94], [0.9, 2.16, 41.49], [-1.56, 3.15, 41.43], [3.41, 4.96, 40.32], [-3.44, 6.39, 40.07], [0.61, 9.06, 40.1], [-0.0, 6.83, 39.96], [-1.89, 8.56, 39.34], [1.5, 3.49, 39.21], [0.42, 1.09, 39.14], [-1.89, 3.64, 37.86], [2.97, 7.16, 37.78], [0.41, 8.06, 37.67], [-1.48, 9.77, 37.04], [-2.09, 7.54, 36.91], [-3.98, 4.28, 36.93], [1.05, 5.71, 36.68], [-0.04, 1.59, 35.64], [3.51, 8.48, 35.52], [1.02, 7.44, 35.07], [-1.38, 4.65, 34.32], [4.34, 6.2, 34.4], [1.82, 3.33, 33.96], [-0.62, 2.37, 33.11], [-3.02, 3.51, 33.13], [2.56, 5.16, 32.57], [-4.89, 6.56, 32.33], [2.26, 2.8, 31.5], [0.03, 3.69, 30.75], [4.1, 6.95, 31.02], [3.92, 3.94, 29.77], [-2.1, 6.41, 30.68]], "largest_force_eV_per_A": 0.072}, "notes_on_the_results": {"warnings": ["MgGeAs₂'s bare levels, and so the dipole, are those of its partly filled plane, and may be far from a real surface's. So may the line-up, where the crystals hardly bond.", "The slab of Nb₂Se₉ carries a field, by which its levels are put 0.24 eV lower at the interface than in its middle. The values are less sure for that.", "Alone, the slab of Nb₂Se₉ has states deep in its gap, as a face that isn't fully reconstructed does. Its bare levels, the dipole and the work may therefore be far from a real surface's, and so may the line-up where the crystals hardly bond.", "The joined cell has next to no gap in r²SCAN, so the offsets depend on how the states there are filled.", "The joined cell has rearranged, moving an atom of Se in Nb₂Se₉ by 3.0 Å, and another search could end elsewhere.", "The crystals have begun to react or mix, and the values include that. These atoms have lost at least half of their shortest bonds to their own crystal, and are bonded to the other: 1 Se of Nb₂Se₉ (from Se to Ge) and 1 Se of Nb₂Se₉ (from Se to As).", "Alone, the slab of MgGeAs₂ has rearranged, moving an atom of Mg by 1.3 Å. Its bare levels are that slab's, and the work is measured against it."]}, "run_times": ["structure search with the learned potential PET-MAD and D3 (130 atoms): 450 s on 16 vCPUs (AMD EPYC).", "r²SCAN+rVV10 potentials and edges of a bulk crystal in our DFT code, 2 runs (8 to 22 atoms): 6 to 24 s each on 16 vCPUs (AMD EPYC).", "HSE06 band edges of a bulk crystal in our DFT code (8 atoms): 21 s on 16 vCPUs (AMD EPYC).", "HSE06 band edges of a bulk crystal in our DFT code (22 atoms): 25 s on 60 vCPUs (AMD EPYC).", "r²SCAN+rVV10 relaxation of a slab in our DFT code, 3 runs (64 to 130 atoms): 186 to 865 s each on 16 vCPUs (Intel Xeon).", "r²SCAN+rVV10 single point of a slab in our DFT code, 3 runs (64 to 130 atoms): 121 to 752 s each on 16 vCPUs (Intel Xeon)."]}